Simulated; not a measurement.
{"material": "Fm-3m Co₂MnGe(111) on Pnma YCuS₂(001)", "family": "metals on semiconductors and insulators", "design": {"substrate": "YCuS2", "film": "Co2MnGe", "fit": 1}, "method": "One abrupt interface between two stoichiometric slabs in vacuum, at 0 K, with the film strained to the substrate. Indices are on the axes of each space group's standard setting. Each crystal was relaxed beforehand in r²SCAN+rVV10 in VASP. The learned potential PET-MAD ranked its faces and endings, and with D3 chose the arrangement, and but for magnetic metals and some other magnets set the film's thinning and inner displacements and each slab's far face, which DFT holds as they are. r²SCAN+rVV10 in our DFT code (PAW, 480 eV, dipole correction) relaxed up to 6 Å on each side of the interface, and the same atoms of each slab alone, for up to three pairs of endings. The values are those of the pair with the highest work of separation less the cost of its two cuts, which is the potential's less what the bare slabs gain in DFT. Band edges are those of the unstrained bulk crystals in HSE06, plus any spin–orbit shift from r²SCAN in VASP, lined up by the atoms' potentials in each slab's middle, and followed to the interface along any field there.", "check_against_measurements": {"summary": "The barriers were compared with published measurements on 249 pairs, whatever face was measured and with a pair's two barriers related by its measured gap, and were 0.45 eV off for electrons and 0.53 for holes (root mean square), with the largest misses on wide gaps. Their differences between two substrates under one metal beat predicting none, though for electrons only narrowly without the gaps of over 5 eV, but those between two metals on one substrate didn't: they were 0.44 eV off against 0.38, though 70% of those measured at 0.2 eV or more had the right sign. The works were compared with those of 62 pairs, mostly from liquid drops on ceramics or glass and then raised by 28% (the median by which the solid metals' calculated surface energies exceed their liquids' measured surface tensions), and were 0.76 J/m² too high on average, most of all on nitrides, SiC and diamond, and their differences were worse than predicting none (1.04 against 0.54 J/m²). The dipole is unchecked. Where two metals' barriers were calculated to differ by 0.65 eV or more, the measured difference was typically a third of that, so a ranking of metals is the calculation's, and may not hold in real contacts. The 25 electron barriers that were calculated at 0.6 eV or less, with 1.5 eV or more for holes, were 0.5 eV too low on average. About a fifth of the library was added after this comparison: most of its magnets, ordered alloys and semimetals, every crystal of over 24 atoms, and those with Pr, Nd or a noble gas. Eleven electron barriers with those metals, seven of them Cr's, were then 0.77 eV off, or 0.43 without Cr on BN, which was 2.2 eV too low. Three more were stopped unfinished.", "properties": {"electron barrier": {"bar": "missed, with an error in a change of substrate of 0.63 eV, against a bar of 0.40 and 1.31 for predicting no change", "least_change_taken_as_resolved": "0.65 eV"}, "hole barrier": {"bar": "missed, with an error in a change of substrate of 0.80 eV, against a bar of 0.40 and 1.71 for predicting no change", "least_change_taken_as_resolved": "0.8 eV"}}, "failed": {"a barrier's change between two metals on one substrate": "an error of 0.44 eV, against a bar of 0.40 and 0.38 for predicting no change", "work of separation": "an error in a change of 1.04 J/m², against a bar of 0.45 and 0.54 for predicting no change"}}, "warnings": ["r²SCAN often makes a magnetic metal's moments too large, as it may Co₂MnGe's.", "Nothing tests whether the two crystals would react, or whether this interface could be grown. Other faces, endings or oxygen contents can give very different values."], "caution": "Some of these results are doubtful; see the notes after them.", "substrate": {"formula": "YCuS2", "space_group": "Pnma", "lattice_lengths_A": [13.398, 3.93, 6.229], "face": "(001)", "cells_in_the_ending": 1, "outer_planes_before_relaxing": "Cu, S₂ at 0.8 Å, Y₂ at 2.3 Å", "hse06_gap_eV": 2.65, "r2scan_rvv10_gap_without_spin_orbit_coupling_eV": 1.89, "spin_orbit_coupling_included": true, "bare_ionisation_energy_eV": 6.17, "bare_electron_affinity_eV": 3.51}, "film": {"formula": "Co2MnGe", "space_group": "Fm-3m", "lattice_lengths_A": [5.669, 5.669, 5.669], "face": "(111)", "cells_in_the_ending": 1, "outer_planes_before_relaxing": "Co, Mn at 0.8 Å, Co at 1.6 Å, Ge at 2.5 Å", "note": "The lattice lengths are the unstrained crystal's, and the bare levels the strained film's.", "bare_work_function_eV": 3.84}, "fit": "4 cells of Co₂MnGe(111) on 1 of YCuS₂(001), with [10-1] along [010], in 52.7 Å² and 112 atoms; the film is strained by −2.0% and −3.5% in the plane and +3.0% along its normal", "values": {"electron_barrier_eV": 1.44, "hole_barrier_eV": 1.21, "work_of_separation_J_per_m2": 1.65, "shortest_distance_across_A": 2.24, "interface_dipole_eV": -1.11}, "standard_errors": {}, "definitions": {"electron_barrier_eV": "The substrate's conduction edge less the Fermi level.", "hole_barrier_eV": "The Fermi level less the substrate's valence edge.", "work_of_separation_J_per_m2": "The energy to part the interface into two relaxed slabs, with the film still strained.", "shortest_distance_across_A": "The shortest distance between an atom of the substrate and one of the film.", "interface_dipole_eV": "How far joining raises the film's levels against the substrate's, from where a common vacuum level puts them."}, "search": ["the learned potential PET-MAD, with D3's dispersion, relaxed 32 placings of 2 pairs of endings, and has a work of separation of 1.98 J/m² for this one", "YCuS₂ ends, before relaxing and in one cell of its face, in Cu, S₂ at 0.8 Å, Y₂ at 2.3 Å", "Co₂MnGe ends, before relaxing and in one cell of its face, in Co, Mn at 0.8 Å, Co at 1.6 Å, Ge at 2.5 Å", "the potential has no spin, and was given Ni in place of Co and Cr in place of Mn", "in the search, magnetic Co₂MnGe kept its bulk's structure throughout"], "other_endings": ["in the same DFT with Co₂MnGe ending in Ge, Co at 0.8 Å, Mn at 1.6 Å, Co at 2.5 Å, which ranks 1.02 J/m² behind: electron barrier 1.99 eV, hole barrier 0.66 eV, dipole −0.48 eV and work of separation 0.54 J/m² (its joined cell's furthest atom, of Cu, moved 1.82 Å; less sure, for a rearranged joined cell)"], "bonding": "shortest distance across 2.24 Å (Mn–S, the film's atom first); contacts within 1.17 times their covalent radii and 0.7 Å of both atoms' shortest: Mn–S 3.8 per nm² at 2.24–2.25 Å, Co–S 7.6 per nm² at 2.41–2.57 Å, Co–Cu 11.4 per nm² at 2.42–2.60 Å, Mn–Cu 7.6 per nm² at 2.61–2.85 Å, Co–Y 5.7 per nm² at 3.01–3.04 Å, Mn–Y 1.9 per nm² at 3.29 Å", "magnetism": ["bulk Co₂MnGe is ferromagnetic, with 1.0 µB on Co and 3.2 µB on Mn and 5.0 µB for each formula unit, which came lowest from 10 collinear starts in VASP's r²SCAN before it was relaxed, by 159 meV for each magnetic atom; longer and non-collinear orders weren't tried, and the real crystal's may differ", "in our DFT code's spheres, which differ from VASP's, its magnetic atoms nearest the interface have 2.7 to 3.1 µB on Mn and 1.3 to 1.5 µB on Co, against 3.2 µB on Mn and 1.7 µB on Co at the bare face; inside the slab they have 3.1 µB on Mn and 1.0 µB on Co", "with spins started as in the bulk, the joined cell has 79.6 µB, and its parts 83.4"], "moments_of_the_structures_atoms_bohr_magnetons": [0.0, -0.0, -0.0, -0.0, 0.0, -0.0, -0.0, 0.0, -0.0, -0.0, 0.0, -0.0, 0.0, 0.0, -0.0, -0.0, -0.0, -0.0, -0.0, -0.0, 0.0, -0.0, -0.0, -0.0, -0.0, -0.0, -0.0, 0.0, -0.0, -0.0, -0.0, -0.0, -0.0, -0.0, -0.0, -0.0, -0.0, -0.0, 0.0, -0.01, 0.0, -0.0, 0.03, -0.0, -0.03, 0.0, -0.0, -0.03, -0.09, 1.0, 3.09, 1.08, -0.04, 1.09, 3.09, 0.98, -0.04, 1.06, 3.0, 1.04, -0.04, 0.93, 3.1, 1.5, -0.09, 1.0, 3.09, 1.08, -0.04, 1.09, 3.09, 0.99, -0.04, 1.06, 3.03, 1.04, -0.04, 1.0, 2.73, 1.53, -0.09, 1.01, 3.09, 1.08, -0.04, 1.09, 3.1, 0.99, -0.04, 1.06, 3.03, 1.06, -0.04, 0.89, 2.84, 1.44, -0.09, 1.01, 3.09, 1.08, -0.04, 1.08, 3.09, 0.98, -0.04, 1.08, 3.02, 1.09, -0.05, 0.91, 3.01, 1.26], "structure": {"cell_A": [[3.93, 0.0, 0.0], [0.0, 13.398, 0.0], [0.0, 0.0, 46.08]], "symbols": "Cu S S Y Y Cu S S S S Cu Y Y Cu S S S S Cu Y Y Cu S S S S Cu Y Y Cu S S S S Cu Y Y Cu S S S S Cu Y Y S S Cu Ge Co Mn Co Ge Co Mn Co Ge Co Mn Co Ge Co Mn Co Ge Co Mn Co Ge Co Mn Co Ge Co Mn Co Ge Co Mn Co Ge Co Mn Co Ge Co Mn Co Ge Co Mn Co Ge Co Mn Co Ge Co Mn Co Ge Co Mn Co Ge Co Mn Co Ge Co Mn Co", "substrate_atoms": 48, "positions_from_the_learned_potential_A": [[2.94, 6.17, 6.84], [0.98, 7.31, 7.23], [2.94, 3.99, 7.13], [2.94, 8.26, 8.91], [0.98, 4.75, 8.65], [0.98, 0.52, 9.97], [0.98, 9.41, 10.27], [2.94, 6.09, 10.37], [2.95, 12.85, 10.35], [0.98, 2.71, 10.42], [0.98, 7.27, 11.16], [0.98, 11.58, 11.89], [2.95, 1.8, 11.98], [2.95, 6.09, 12.71], [2.95, 10.66, 13.42], [0.98, 0.51, 13.48], [0.98, 7.21, 13.5], [2.95, 3.96, 13.56], [2.95, 12.78, 14.28], [2.95, 8.49, 15.02], [0.98, 4.91, 15.08], [0.98, 0.62, 15.81], [0.98, 9.43, 16.54], [2.95, 6.18, 16.59], [2.95, 12.88, 16.62], [0.98, 2.73, 16.67], [0.98, 7.32, 17.4], [0.98, 11.6, 18.13], [2.95, 1.79, 18.19], [2.95, 6.08, 18.93], [2.95, 10.66, 19.65], [0.98, 0.51, 19.71], [0.98, 7.21, 19.73], [2.95, 3.96, 19.79], [2.93, 12.78, 20.54], [2.95, 8.45, 21.22], [0.99, 4.96, 21.26], [0.87, 0.67, 22.08], [0.98, 9.07, 22.82], [2.96, 6.04, 22.94], [2.84, 13.01, 22.9], [1.0, 2.84, 22.81], [3.46, 6.74, 25.1], [0.89, 11.43, 23.81], [2.96, 3.72, 24.41], [3.0, 10.16, 25.41], [0.4, 1.42, 25.47], [2.38, 12.86, 25.83], [2.35, 8.4, 39.24], [0.38, 9.51, 38.4], [0.38, 7.28, 37.56], [2.35, 8.4, 36.72], [0.38, 9.51, 35.87], [0.38, 7.28, 35.03], [2.35, 8.4, 34.19], [0.38, 9.51, 33.34], [0.38, 7.28, 32.5], [2.35, 8.4, 31.66], [0.38, 9.51, 30.81], [0.38, 7.28, 29.97], [2.35, 8.4, 29.13], [0.38, 9.51, 28.29], [0.38, 7.28, 27.44], [2.35, 8.4, 26.6], [0.38, 11.75, 39.24], [2.35, 12.86, 38.4], [2.35, 10.63, 37.56], [0.38, 11.75, 36.72], [2.35, 12.86, 35.87], [2.35, 10.63, 35.03], [0.38, 11.75, 34.19], [2.35, 12.86, 33.34], [2.35, 10.63, 32.5], [0.38, 11.75, 31.66], [2.35, 12.86, 30.81], [2.35, 10.63, 29.97], [0.38, 11.75, 29.13], [2.35, 12.86, 28.29], [2.35, 10.63, 27.44], [0.38, 11.75, 26.6], [2.35, 1.7, 39.24], [0.38, 2.82, 38.4], [0.38, 0.58, 37.56], [2.35, 1.7, 36.72], [0.38, 2.82, 35.87], [0.38, 0.58, 35.03], [2.35, 1.7, 34.19], [0.38, 2.82, 33.34], [0.38, 0.58, 32.5], [2.35, 1.7, 31.66], [0.38, 2.82, 30.81], [0.38, 0.58, 29.97], [2.35, 1.7, 29.13], [0.38, 2.82, 28.29], [0.38, 0.58, 27.44], [2.35, 1.7, 26.6], [0.38, 5.05, 39.24], [2.35, 6.16, 38.4], [2.35, 3.93, 37.56], [0.38, 5.05, 36.72], [2.35, 6.16, 35.87], [2.35, 3.93, 35.03], [0.38, 5.05, 34.19], [2.35, 6.16, 33.34], [2.35, 3.93, 32.5], [0.38, 5.05, 31.66], [2.35, 6.16, 30.81], [2.35, 3.93, 29.97], [0.38, 5.05, 29.13], [2.35, 6.16, 28.29], [2.35, 3.93, 27.44], [0.38, 5.05, 26.6]], "relaxed_positions_A": [[2.94, 6.17, 6.84], [0.98, 7.31, 7.23], [2.94, 3.99, 7.13], [2.94, 8.26, 8.91], [0.98, 4.75, 8.65], [0.98, 0.52, 9.97], [0.98, 9.41, 10.27], [2.94, 6.09, 10.37], [2.95, 12.85, 10.35], [0.98, 2.71, 10.42], [0.98, 7.27, 11.16], [0.98, 11.58, 11.89], [2.95, 1.8, 11.98], [2.95, 6.09, 12.71], [2.95, 10.66, 13.42], [0.98, 0.51, 13.48], [0.98, 7.21, 13.5], [2.95, 3.96, 13.56], [2.95, 12.78, 14.28], [2.95, 8.49, 15.02], [0.98, 4.91, 15.08], [0.98, 0.62, 15.81], [0.98, 9.43, 16.54], [2.95, 6.18, 16.59], [2.95, 12.88, 16.62], [0.98, 2.73, 16.67], [0.98, 7.32, 17.4], [0.98, 11.6, 18.13], [2.95, 1.79, 18.19], [2.95, 6.08, 18.93], [2.95, 10.66, 19.65], [0.98, 0.51, 19.71], [0.98, 7.21, 19.73], [2.95, 3.96, 19.79], [2.94, 12.79, 20.43], [2.93, 8.47, 21.29], [1.01, 4.94, 21.3], [0.7, 0.75, 22.04], [0.95, 9.26, 22.84], [3.01, 6.01, 23.01], [2.66, 13.03, 22.69], [1.2, 2.82, 22.9], [3.41, 6.71, 25.21], [0.65, 11.65, 23.83], [3.19, 3.57, 24.51], [2.61, 10.59, 25.53], [0.34, 0.93, 25.47], [2.38, 12.95, 26.03], [2.35, 8.51, 39.37], [0.39, 9.63, 38.53], [0.39, 7.39, 37.69], [2.35, 8.51, 36.84], [0.39, 9.63, 36.0], [0.39, 7.39, 35.16], [2.35, 8.51, 34.31], [0.39, 9.63, 33.47], [0.39, 7.39, 32.63], [2.35, 8.5, 31.81], [0.39, 9.6, 30.98], [0.4, 7.38, 30.13], [2.36, 8.47, 29.26], [0.4, 9.59, 28.5], [0.38, 7.35, 27.58], [2.39, 8.53, 26.77], [0.39, 11.86, 39.37], [2.35, 12.98, 38.53], [2.35, 10.74, 37.69], [0.39, 11.86, 36.84], [2.35, 12.98, 36.0], [2.35, 10.74, 35.16], [0.39, 11.86, 34.31], [2.35, 12.98, 33.47], [2.35, 10.74, 32.63], [0.39, 11.85, 31.82], [2.35, 12.97, 30.99], [2.35, 10.72, 30.18], [0.38, 11.83, 29.33], [2.33, 12.94, 28.53], [2.37, 10.69, 27.76], [0.41, 11.71, 26.85], [2.35, 1.81, 39.37], [0.39, 2.93, 38.53], [0.39, 0.69, 37.69], [2.35, 1.81, 36.84], [0.39, 2.93, 36.0], [0.39, 0.69, 35.16], [2.35, 1.81, 34.31], [0.39, 2.93, 33.47], [0.39, 0.69, 32.63], [2.35, 1.81, 31.81], [0.38, 2.92, 30.96], [0.38, 0.68, 30.15], [2.34, 1.81, 29.28], [0.38, 2.91, 28.46], [0.35, 0.67, 27.69], [2.27, 1.85, 26.8], [0.39, 5.16, 39.37], [2.35, 6.28, 38.53], [2.35, 4.04, 37.69], [0.39, 5.16, 36.84], [2.35, 6.28, 36.0], [2.35, 4.04, 35.16], [0.39, 5.16, 34.31], [2.35, 6.28, 33.47], [2.35, 4.04, 32.63], [0.39, 5.16, 31.81], [2.36, 6.27, 30.95], [2.35, 4.04, 30.15], [0.39, 5.15, 29.28], [2.36, 6.26, 28.44], [2.36, 4.04, 27.66], [0.41, 5.11, 26.83]], "largest_force_eV_per_A": 0.061}, "notes_on_the_results": {"known_limit": "An outer plane is only partly filled on YCuS₂(001) (which keeps S₂ of a plane of S₄). Such a face's bare levels may be far from a real surface's, and so may the line-up where the crystals hardly bond. The crystals have begun to react or mix, which the values include, where atoms have lost at least half of their shortest bonds to their own crystal and are bonded to the other: 1 Cu of YCuS₂ (from S to Co). Against measurements of liquid metals on crystals with a gap, this method's works of separation did worse than predicting no change. They are those of ideal, clean faces, and can be many times the measured ones, above all on diamond, SiC and nitrides.", "warnings": ["The joined cell has rearranged, moving an atom of Cu in YCuS₂ by 2.3 Å, and another search could end elsewhere."]}, "run_times": ["structure search with the learned potential PET-MAD and D3 (112 atoms): 236 s on 16 vCPUs (AMD EPYC).", "r²SCAN+rVV10 potentials and edges of a bulk crystal in our DFT code (16 atoms): 5 s on 16 vCPUs (AMD EPYC).", "HSE06 band edges of a bulk crystal in our DFT code (16 atoms): 10 s on 16 vCPUs (AMD EPYC).", "r²SCAN+rVV10 relaxation of a slab in our DFT code, 5 runs (48 to 112 atoms): 34 to 3,402 s each on 16 vCPUs (AMD EPYC, Intel Xeon).", "r²SCAN+rVV10 single point of a slab in our DFT code, 3 runs (64 to 112 atoms): 84 to 1,355 s each on 60 vCPUs (AMD EPYC).", "r²SCAN+rVV10 single point of a slab in our DFT code, 3 runs (48 to 64 atoms): 70 to 109 s each on 16 vCPUs (AMD EPYC, Intel Xeon)."]}